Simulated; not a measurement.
{"reaction": "HfCp2Cl2 + Si(OH)(CH3)(OSiH3)2 → Hf(OSi(CH3)(OSiH3)2)Cp2Cl + HCl", "site": "Si(OH)(CH3)(OSiH3)2 stands for a silanol beside a methyl. The surface is a low-k SiOCH.", "what": "Exchange. It breaks Hf–Cl and H–O, and makes Hf–O and H–Cl.", "abbreviations": {"Cp": "cyclopentadienyl, C5H5"}, "about": "In area-selective deposition, unwanted growth often starts at a few sites or flaws of the surface that should stay bare. This is one first reaction at such a site, of a precursor, a fragment of one, an inhibitor, a co-reactant or a by-product. The second reactant is a small molecule that stands for one site of a surface, and its other groups only cap the bonds that would go on into the solid. It's free in the gas, so it lacks the solid's stiffness, crowding and neighbouring sites, and a cap that bends round and binds can set a value or a trend. Each molecule is taken as a monomer, though some dimerise, as many of Al's do. The entropies and rates are those of two free molecules, so they don't give a chance of sticking to a surface. The reaction was listed by rule, so the same pair may react faster in another way, and its molecules may never have been made. A complex may be held by a cap, and needn't be the lowest. Formulas show which atoms were joined at the start, and no multiple bonds.", "method": {"program": "PySCF 2.15.1, in Gaussian basis sets with density fitting. Elements beyond Kr have scalar-relativistic core potentials, and lighter ones no relativity.", "search": "The learned potential OrbMol-v2 searched each molecule's shapes, conformers and spins. It sought the path from random guesses with the bonds half made, and by drawing the free molecules together, and followed each saddle down on both sides. Isomers of one complex are taken to interconvert freely.", "structures": "The lowest few forms of each molecule and the lowest path's saddles were relaxed in ωB97X-D3(BJ), in def2-TZVP with def2-SVP on C and H. So were that path's intermediates, and the reactants' complex and the deepest one where the potential binds them by over 34 kJ/mol, in one whole spin. That functional also gave the harmonic vibrations (by finite differences), the dipoles, the Mayer bond orders and the Hirshfeld charges, whose free atoms are spherical, spin-restricted Hartree–Fock ones.", "energies": "Single points on those structures in def2-TZVPD, with no counterpoise correction. ωB97M-V is the main method, and each molecule has the spin that is lowest in it. Open shells are unrestricted, and so is a singlet saddle, pair's complex or molecule with a partly filled d shell, where ωB97X-D3(BJ) finds that lower. Those states were tested for stability only in that functional, from which the others start. The d⁰ molecules of Cr, Ru and Os were tested too, unless a doubt says otherwise, but are taken as open shells only where all four functionals prefer that by 8 kJ/mol or more, since exact exchange favours it. Other singlet molecules are restricted and untested. r²SCAN has no exact exchange, and usually puts barriers too low. Spin–orbit coupling is left out, but for the levels of free O, OH and halogen atoms, which are from separate first-order PBE0 runs in our DFT code.", "thermal_terms": "Ideal gases at 1 bar, of rigid rotors with unscaled harmonic vibrations, each in one conformer. The entropy of modes under about 100 cm⁻¹ is damped by Grimme's formula. All the methods share these terms.", "rates": "Transition-state theory from the free reactants over each saddle, with Eckart's tunnelling. That is in series with their meeting, as hard spheres 5 Å across, and with the products' parting, by detailed balance with such a meeting (or for a single product, with its falling apart at kT/h). They're forward rates, in the limit of high pressure, with any complex in a steady state. An error of 10 kJ/mol changes one eightfold at 300 °C. The shared entropies' error can be tenfold too, and isn't in the spread."}, "known_errors": ["Against measurements on small molecules, ωB97M-V missed three of our five marks. Its reaction enthalpies are off by 7 kJ/mol on average (8%) in 27 cases with no transition metal, which passed, and by 20 (24%) in 14 with one, which missed. Its 16 rates of abstraction are off threefold on average, which passed. Its 12 other rates are off twentyfold, and their changes between like cases by 106%, which missed. The worst are its only two of transition metals: Ti(NMe2)4 with NH3 is ten million times too slow, for no known reason, and Fe(CO)4 with H2, which changes spin, 20,000 times too fast. Its 20 activation energies are off by 7 kJ/mol (42%), which missed. In that order CCSD(T), which lacks that Ti case, is off by 6%, 16%, elevenfold, eightfold and 21%. Four more cases have no calculated rate. Nearly all the rates are of silanes and germanes, and none is of Mo, W, Ru, Rh or Ir, nor of an exchange between centres, a silylation, an addition to an oxo or a transfer of O.", "In 47 random cases with a rate, most of them small, a separate search from other random starts gave one over ten times higher in 1 (2%), by 300,000 times, and over ten times lower in 2.", "DFT refines only the potential's lowest saddle for a stage, unless that fails. ", "No site's model was checked against a measurement on a surface. So a small difference between two sites may be chance."], "molecules": {"HfCp2Cl2": {"spin": "singlet", "reacting_bonds": ["Hf–Cl 2.41 Å, order 1.03"], "charges_e": ["Hf +0.51"], "dipole_D": 4.73, "symmetry_number": 2}, "Si(OH)(CH3)(OSiH3)2": {"spin": "singlet", "reacting_bonds": ["H–O 0.96 Å, order 0.93"], "dipole_D": 0.54, "symmetry_number": 1}, "Hf(OSi(CH3)(OSiH3)2)Cp2Cl": {"spin": "singlet", "reacting_bonds": ["Hf–O 1.98 Å, order 0.92"], "charges_e": ["Hf +0.59"], "dipole_D": 4.56, "symmetry_number": 1}, "HCl": {"spin": "singlet", "reacting_bonds": ["H–Cl 1.28 Å, order 0.99"], "dipole_D": 1.26, "symmetry_number": 1}}, "reaction_enthalpy_at_298_K_kJ_mol": {"ωB97M-V": -4.6, "PW6B95-D3(BJ)": -4.0, "PBE0-D3(BJ)": 2.0, "r²SCAN-D4": 1.1, "range": "6.6 kJ/mol, of values near zero", "signs": "too near zero to tell"}, "of_which_zero_point_kJ_mol": -8.8, "reaction_entropy_at_298_K_J_mol_K": -64.7, "ωB97M-V_reaction_free_energy_at_1_bar_kJ_mol": {"100 °C": 20.0, "200 °C": 27.1, "300 °C": 34.3, "400 °C": 41.4}, "paths": [{"whole_spin": "singlet", "tries": 224, "path": "The lowest found. A lower one may exist.", "stages": [{"imaginary_mode_cm-1": "96i", "enthalpy_over_the_free_reactants_at_298_K_kJ_mol": {"ωB97M-V": -15.4, "PW6B95-D3(BJ)": -17.1, "PBE0-D3(BJ)": -14.9, "r²SCAN-D4": -13.1, "range": "4.0 kJ/mol, 26% of their mean size", "signs": "agree"}, "of_which_zero_point_kJ_mol": -0.9, "entropy_at_298_K_J_mol_K": -232.4, "parting": ["Hf–Cl 3.38 Å, order 0.37", "H–O 1.11 Å, order 0.52"], "forming": ["Hf–O 2.14 Å, order 0.58", "H–Cl 1.65 Å, order 0.43"], "charge_on_the_first_reactants_atoms_e": 0.05, "structure_Å": "Hf 0.00 0.00 0.00; C 0.58 -1.01 -2.20; H 0.15 -0.53 -3.08; C 1.80 -0.69 -1.59; H 2.50 0.08 -1.91; C 1.95 -1.50 -0.43; H 2.78 -1.47 0.27; C 0.81 -2.34 -0.35; H 0.63 -3.10 0.41; C -0.05 -2.02 -1.43; H -1.02 -2.46 -1.64; C -2.16 0.15 1.23; H -3.03 0.47 0.65; C -1.26 0.99 1.93; H -1.31 2.08 1.99; C -0.25 0.17 2.50; H 0.60 0.52 3.08; C -0.52 -1.17 2.13; H 0.07 -2.03 2.43; C -1.70 -1.18 1.34; H -2.17 -2.05 0.89; Cl -2.71 -0.18 -2.01; Cl 1.75 1.60 0.56; C -2.34 3.72 -2.18; H -2.39 4.82 -2.28; H -2.36 3.28 -3.19; H -3.23 3.37 -1.64; Si -0.81 3.23 -1.29; O -0.78 1.57 -1.22; H -1.63 1.02 -1.67; O 0.52 3.75 -2.07; Si 2.06 3.47 -2.55; H 3.02 3.82 -1.48; H 2.31 4.32 -3.74; H 2.22 2.05 -2.94; O -0.80 3.82 0.22; Si 0.21 4.64 1.23; H 0.32 3.90 2.51; H -0.40 5.97 1.50; H 1.54 4.83 0.62"}], "lowest_complexes_found": [{"what": "the reactants' complex", "enthalpy_over_the_free_reactants_at_298_K_kJ_mol": {"ωB97M-V": -43.4, "PW6B95-D3(BJ)": -44.9, "PBE0-D3(BJ)": -44.2, "r²SCAN-D4": -39.0, "range": "5.9 kJ/mol, 14% of their mean size", "signs": "agree"}, "entropy_at_298_K_J_mol_K": -206.5, "parting": ["Hf–Cl 2.44 Å, order 0.89", "H–O 0.97 Å, order 0.88"], "forming": ["Hf–O 4.34 Å, order 0.00", "H–Cl 2.24 Å, order 0.10"], "charge_on_the_first_reactants_atoms_e": 0.1}]}], "rates": {"°C": [100, 200, 300, 400], "log10_rate_constant_cm3_per_molecule_and_s": {"ωB97M-V": [-16.4, -16.8, -16.9, -17.0], "PW6B95-D3(BJ)": [-16.2, -16.6, -16.8, -16.9], "PBE0-D3(BJ)": [-16.5, -16.8, -17.0, -17.1], "r²SCAN-D4": [-16.8, -17.0, -17.1, -17.2], "range": [0.6, 0.4, 0.3, 0.3]}, "ωB97M-V_log10_chance_per_collision": [-6.8, -7.1, -7.3, -7.5], "ωB97M-V_limited_at_300_°C_by": "a saddle", "ωB97M-V_tunnelling_factor_at_the_highest_saddle": [1.0, 1.0, 1.0, 1.0]}, "doubts": ["Some of these results are doubtful; see the notes after them."], "notes_on_the_results": {"doubts": ["Its highest saddle lies below the free reactants in electronic energy, where transition-state theory overstates the rate. No barrier was sought on the way into the complex before it."]}, "run_times": ["search over shapes, conformers and spins, with the learned potential OrbMol-v2, 3 runs (2 to 23 atoms): 10 to 182 s each on 4 vCPUs (AMD EPYC).", "ωB97X-D3(BJ) relaxations and vibrations, and single points in four functionals, in PySCF (23 atoms): 2,091 s on 16 vCPUs (AMD EPYC).", "ωB97X-D3(BJ) relaxations and vibrations, and single points in four functionals, in PySCF (17 atoms): 1,464 s on 8 vCPUs (AMD EPYC).", "search over shapes, conformers and spins, with the learned potential OrbMol-v2 (38 atoms): 659 s on 16 vCPUs (AMD EPYC).", "ωB97X-D3(BJ) relaxations and vibrations, and single points in four functionals, in PySCF (38 atoms): 10,526 s on 32 vCPUs (AMD EPYC).", "ωB97X-D3(BJ) relaxations and vibrations, and single points in four functionals, in PySCF (2 atoms): 8 s on 4 vCPUs (AMD EPYC).", "search for a reaction's path, with the learned potential OrbMol-v2, 2 runs (40 atoms): 1,757 to 2,737 s each on 16 vCPUs (AMD EPYC, Intel Xeon).", "ωB97X-D3(BJ) saddle search and vibrations, and single points in four functionals, in PySCF (40 atoms): 10,950 s on 32 vCPUs (AMD EPYC).", "ωB97X-D3(BJ) relaxation of a complex, its vibrations, and single points in four functionals, in PySCF (40 atoms): 13,614 s on 32 vCPUs (AMD EPYC)."]}